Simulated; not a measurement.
{"material": "P6₃/mmc BN(0001) on Pnna BiNbO₄(110)", "family": "junctions of semiconductors and insulators", "design": {"substrate": "BiNbO4", "film": "BN", "fit": 1}, "method": "One abrupt interface between two stoichiometric slabs in vacuum, at 0 K, with the film strained to the substrate. Indices are on the axes of each space group's standard setting. Each crystal was relaxed beforehand in r²SCAN+rVV10 in VASP. The learned potential PET-MAD ranked its faces and endings, and with D3 chose the arrangement, and but for magnetic metals and some other magnets set the film's thinning and inner displacements and each slab's far face, which DFT holds as they are. r²SCAN+rVV10 in our DFT code (PAW, 480 eV, dipole correction) relaxed up to 6 Å on each side of the interface, and the same atoms of each slab alone, for up to three pairs of endings. The values are those of the pair with the highest work of separation less the cost of its two cuts, which is the potential's less what the bare slabs gain in DFT. Band edges are those of the unstrained bulk crystals in HSE06, plus any spin–orbit shift from r²SCAN in VASP, lined up by the atoms' potentials in each slab's middle, and followed to the interface along any field there.", "check_against_measurements": {"summary": "The valence offsets were compared with published measurements on 103 pairs, whatever face was measured, and the conduction offsets on 40, many of them derived from measured gaps. They were 0.91 and 0.93 eV off (root mean square). Half of the valence offsets were within 0.38 eV, but 19 missed by over 1 eV, and the worst by 3.9 eV. Sorted afterwards, those with a face that is said to be made neutral by a partly filled plane, or with a warning of a field, did no better than predicting no change, and those with a gap of over 6 eV were about 1.2 eV off. The work and the dipole are unchecked. About a fifth of the library was added after this comparison: most of its magnets, ordered alloys and semimetals, every crystal of over 24 atoms, and those with Pr, Nd or a noble gas.", "properties": {"valence offset": {"bar": "missed, with a mean error in a change of 0.92 eV, against a bar of 0.35 and 1.76 for predicting no change", "least_change_taken_as_resolved": "0.95 eV"}, "conduction offset": {"bar": "missed, with a mean error in a change of 0.70 eV, against a bar of 0.35 and 1.42 for predicting no change", "least_change_taken_as_resolved": "0.95 eV"}}}, "warnings": ["Nothing tests how far the two crystals would react in time, or whether this interface could be grown. Other faces, endings or oxygen contents can give very different values."], "caution": "Some of these results are doubtful; see the notes after them.", "substrate": {"formula": "BiNbO4", "space_group": "Pnna", "lattice_lengths_A": [5.681, 11.672, 4.98], "face": "(110)", "cells_in_the_ending": 1, "outer_planes_before_relaxing": "O, O at 0.6 Å, O at 0.9 Å, Nb at 1.4 Å (the cut goes through a plane of O₂, and leaves it partly filled, with O)", "on_the_relaxed_bare_face": "each element's outermost atom lies at a depth of 0.0 Å for O, 1.0 Å for Bi and 1.3 Å for Nb", "hse06_gap_eV": 4.14, "r2scan_rvv10_gap_without_spin_orbit_coupling_eV": 3.42, "spin_orbit_coupling_included": true, "bare_ionisation_energy_eV": 7.48, "bare_electron_affinity_eV": 3.34}, "film": {"formula": "BN", "space_group": "P6_3/mmc", "lattice_lengths_A": [2.502, 2.502, 6.471], "face": "(0001)", "cells_in_the_ending": 1, "outer_planes_before_relaxing": "BN, BN at 3.2 Å", "on_the_relaxed_bare_face": "each element's outermost atom lies at a depth of 0.0 Å for B and 0.0 Å for N", "note": "The lattice lengths are the unstrained crystal's, and the bare levels the strained film's.", "hse06_gap_eV": 5.52, "r2scan_rvv10_gap_without_spin_orbit_coupling_eV": 4.72, "spin_orbit_coupling_included": false, "bare_ionisation_energy_eV": 6.57, "bare_electron_affinity_eV": 1.05}, "fit": "12 cells of BN(0001) on 1 of BiNbO₄(110), with [11-20] along [001], in 64.6 Å² and 240 atoms; the film is strained by −0.2% and −0.5% in the plane and +0.1% along its normal", "values": {"valence_offset_eV": 0.94, "conduction_offset_eV": 2.32, "work_of_separation_J_per_m2": 0.24, "shortest_distance_across_A": 2.52, "interface_dipole_eV": 0.03, "alignment": "staggered (type II), with the lower conduction edge in BiNbO₄ and the higher valence edge in BN"}, "standard_errors": {}, "definitions": {"valence_offset_eV": "The film's valence edge less the substrate's.", "conduction_offset_eV": "The film's conduction edge less the substrate's.", "work_of_separation_J_per_m2": "The energy to part the interface into two relaxed slabs, with the film still strained.", "shortest_distance_across_A": "The shortest distance between an atom of the substrate and one of the film.", "interface_dipole_eV": "How far joining raises the film's levels against the substrate's, from where a common vacuum level puts them."}, "search": ["the learned potential PET-MAD, with D3's dispersion, relaxed 32 placings of 2 pairs of endings, and has a work of separation of 0.31 J/m² for this one", "BiNbO₄ ends, before relaxing and in one cell of its face, in O, O at 0.6 Å, O at 0.9 Å, Nb at 1.4 Å (the cut goes through a plane of O₂, and leaves it partly filled, with O)", "BN ends, before relaxing and in one cell of its face, in BN, BN at 3.2 Å"], "other_endings": ["in the same DFT with BiNbO₄ ending in O, O at 0.3 Å, Nb at 0.8 Å, O₂ at 1.2 Å (the cut goes through a plane of NbO₂, and leaves it partly filled, with O), which ranks 0.32 J/m² behind: valence offset +1.37 eV, conduction offset +2.75 eV, dipole −0.26 eV and work of separation 0.08 J/m², with a bare ionisation energy of 8.20 eV for BiNbO₄ and B–O nearest across (its joined cell's furthest atom, of O, moved 0.69 Å; less sure, for a rearranged bare slab)"], "bonding": "shortest distance across 2.52 Å (B–O, the film's atom first); contacts within 1.17 times their covalent radii and 0.7 Å of both atoms' shortest: none", "structure": {"cell_A": [[4.98, 0.0, 0.0], [0.0, 12.981, 0.0], [0.0, 0.0, 53.76]], "symbols": "O O O Nb O Bi Bi O O Nb O O O O Nb O O Bi Bi O O Nb O O O O Nb O O Bi Bi O O Nb O O O O Nb O O Bi Bi O O Nb O O O O Nb O O Bi Bi O O Nb O O O O Nb O O Bi Bi O O Nb O O O O Nb O O Bi Bi O O Nb O O O O Nb O O Bi Bi O Nb O O O B N B N B N B N B N B N B N B N B N B N B N B N B N B N B N B N B N B N B N B N B N B N B N B N B N B N B N B N B N B N B N B N B N B N B N B N B N B N B N B N B N B N B N B N B N B N B N B N B N B N B N B N B N B N B N B N B N B N B N B N B N B N B N B N B N B N B N B N B N B N B N B N", "substrate_atoms": 96, "positions_from_the_learned_potential_A": [[4.95, 7.45, 6.75], [2.35, 8.29, 7.86], [1.92, 5.18, 7.3], [1.13, 6.87, 7.93], [0.57, 11.62, 8.35], [4.01, 9.49, 8.32], [1.24, 3.62, 8.43], [0.05, 7.92, 9.34], [0.03, 5.24, 9.11], [1.3, 11.94, 9.91], [2.38, 6.38, 9.83], [2.16, 0.64, 9.63], [2.82, 3.59, 9.83], [2.79, 10.63, 10.03], [3.67, 5.34, 10.53], [4.88, 12.61, 11.05], [0.22, 10.1, 10.82], [1.18, 8.18, 11.22], [3.46, 1.56, 11.03], [4.53, 6.69, 11.64], [0.02, 3.95, 11.62], [3.81, 10.96, 11.95], [2.59, 5.03, 12.25], [2.64, 12.56, 12.18], [2.02, 2.17, 12.55], [2.59, 9.77, 12.74], [1.24, 3.97, 13.0], [0.02, 11.03, 13.35], [0.42, 8.29, 13.43], [3.86, 6.84, 13.78], [1.37, 0.35, 13.78], [0.42, 5.38, 14.13], [0.02, 2.64, 14.2], [1.24, 9.71, 14.55], [2.47, 3.84, 14.79], [2.07, 11.46, 14.97], [2.91, 0.97, 15.14], [2.51, 8.59, 15.32], [3.73, 2.72, 15.56], [4.96, 9.79, 15.91], [4.56, 7.05, 15.98], [1.12, 5.59, 16.33], [3.61, 12.08, 16.33], [4.56, 4.14, 16.68], [4.96, 1.4, 16.76], [3.73, 8.46, 17.1], [2.51, 2.6, 17.34], [2.91, 10.22, 17.53], [2.07, 12.71, 17.69], [2.47, 7.34, 17.87], [1.24, 1.48, 18.11], [0.02, 8.55, 18.46], [0.42, 5.8, 18.54], [3.86, 4.35, 18.89], [1.37, 10.84, 18.89], [0.42, 2.9, 19.24], [0.02, 0.15, 19.31], [1.24, 7.22, 19.66], [2.47, 1.36, 19.9], [2.07, 8.98, 20.08], [2.91, 11.46, 20.25], [2.51, 6.1, 20.43], [3.73, 0.24, 20.67], [4.96, 7.3, 21.01], [4.56, 4.56, 21.09], [1.12, 3.11, 21.44], [3.61, 9.6, 21.44], [4.56, 1.65, 21.79], [4.96, 11.89, 21.86], [3.78, 6.01, 22.18], [2.43, 0.19, 22.48], [2.95, 7.78, 22.68], [2.38, 10.38, 23.09], [2.45, 4.96, 23.0], [1.21, 11.98, 23.22], [0.06, 6.1, 23.56], [0.39, 3.31, 23.61], [3.78, 1.81, 23.96], [1.5, 8.29, 24.16], [0.02, 0.06, 24.43], [0.08, 10.39, 24.18], [1.23, 4.69, 24.67], [2.28, 12.23, 25.14], [2.16, 6.44, 25.34], [2.83, 9.18, 25.63], [2.5, 3.59, 25.38], [3.64, 10.85, 25.32], [4.88, 4.83, 26.07], [4.66, 2.02, 26.02], [0.87, 0.33, 26.67], [3.69, 6.42, 26.82], [4.41, 11.36, 26.85], [3.53, 3.12, 27.25], [2.83, 4.87, 27.78], [2.27, 1.84, 27.53], [4.61, 2.84, 28.67], [4.69, 12.96, 47.01], [3.44, 0.7, 47.01], [3.42, 0.71, 43.69], [4.66, 12.97, 43.69], [4.67, 12.96, 40.33], [3.43, 0.7, 40.33], [3.43, 0.7, 37.09], [4.67, 12.96, 37.09], [4.65, 12.94, 33.75], [3.4, 0.68, 33.76], [3.39, 0.66, 30.47], [4.64, 12.92, 30.35], [0.95, 10.8, 47.01], [4.69, 11.52, 47.01], [4.66, 11.53, 43.69], [0.93, 10.8, 43.69], [0.94, 10.8, 40.33], [4.67, 11.52, 40.33], [4.67, 11.52, 37.09], [0.94, 10.8, 37.09], [0.91, 10.77, 33.72], [4.65, 11.5, 33.73], [4.64, 11.48, 30.26], [0.91, 10.75, 30.22], [2.2, 12.96, 47.01], [0.95, 0.7, 47.01], [0.93, 0.71, 43.69], [2.17, 12.97, 43.69], [2.18, 12.96, 40.33], [0.94, 0.7, 40.33], [0.94, 0.7, 37.09], [2.18, 12.96, 37.09], [2.16, 12.94, 33.75], [0.91, 0.68, 33.77], [0.91, 0.67, 30.48], [2.15, 12.9, 30.42], [3.44, 10.8, 47.01], [2.2, 11.52, 47.01], [2.17, 11.53, 43.69], [3.42, 10.8, 43.69], [3.43, 10.8, 40.33], [2.18, 11.52, 40.33], [2.18, 11.52, 37.09], [3.43, 10.8, 37.09], [3.4, 10.77, 33.72], [2.16, 11.49, 33.73], [2.15, 11.48, 30.29], [3.4, 10.75, 30.25], [4.69, 8.63, 47.01], [3.44, 9.35, 47.01], [3.42, 9.36, 43.69], [4.66, 8.64, 43.69], [4.67, 8.63, 40.33], [3.43, 9.35, 40.33], [3.43, 9.36, 37.09], [4.67, 8.63, 37.09], [4.65, 8.61, 33.73], [3.4, 9.33, 33.72], [3.4, 9.31, 30.23], [4.64, 8.58, 30.24], [0.95, 6.47, 47.01], [4.69, 7.19, 47.01], [4.66, 7.2, 43.69], [0.93, 6.48, 43.69], [0.94, 6.47, 40.33], [4.67, 7.19, 40.33], [4.67, 7.19, 37.09], [0.94, 6.47, 37.09], [0.91, 6.44, 33.77], [4.65, 7.17, 33.76], [4.64, 7.14, 30.38], [0.91, 6.42, 30.44], [2.2, 8.63, 47.01], [0.95, 9.35, 47.01], [0.93, 9.36, 43.69], [2.17, 8.64, 43.69], [2.18, 8.63, 40.33], [0.94, 9.35, 40.33], [0.94, 9.36, 37.09], [2.18, 8.63, 37.09], [2.16, 8.61, 33.73], [0.91, 9.33, 33.72], [0.91, 9.31, 30.22], [2.15, 8.58, 30.24], [3.44, 6.47, 47.01], [2.2, 7.19, 47.01], [2.17, 7.2, 43.69], [3.42, 6.48, 43.69], [3.43, 6.47, 40.33], [2.18, 7.19, 40.33], [2.18, 7.19, 37.09], [3.43, 6.47, 37.09], [3.4, 6.44, 33.77], [2.16, 7.17, 33.76], [2.15, 7.14, 30.38], [3.39, 6.43, 30.45], [4.69, 4.3, 47.01], [3.44, 5.03, 47.01], [3.42, 5.03, 43.69], [4.66, 4.31, 43.69], [4.67, 4.3, 40.33], [3.43, 5.03, 40.33], [3.43, 5.03, 37.09], [4.67, 4.31, 37.09], [4.65, 4.28, 33.77], [3.4, 5.01, 33.79], [3.4, 4.97, 30.56], [4.64, 4.28, 30.62], [0.95, 2.14, 47.01], [4.69, 2.86, 47.01], [4.66, 2.87, 43.69], [0.93, 2.15, 43.69], [0.94, 2.14, 40.33], [4.67, 2.86, 40.33], [4.67, 2.86, 37.09], [0.94, 2.14, 37.09], [0.91, 2.12, 33.76], [4.65, 2.84, 33.79], [4.65, 2.81, 30.25], [0.92, 2.08, 30.62], [2.2, 4.3, 47.01], [0.95, 5.03, 47.01], [0.93, 5.03, 43.69], [2.17, 4.31, 43.69], [2.18, 4.3, 40.33], [0.94, 5.03, 40.33], [0.94, 5.03, 37.09], [2.18, 4.31, 37.09], [2.16, 4.28, 33.78], [0.91, 5.01, 33.78], [0.9, 4.97, 30.57], [2.15, 4.25, 30.63], [3.44, 2.14, 47.01], [2.2, 2.86, 47.01], [2.17, 2.87, 43.69], [3.42, 2.15, 43.69], [3.43, 2.14, 40.33], [2.18, 2.86, 40.33], [2.18, 2.86, 37.09], [3.43, 2.14, 37.09], [3.4, 2.12, 33.76], [2.16, 2.84, 33.79], [2.15, 2.79, 30.65], [3.39, 2.07, 30.63]], "relaxed_positions_A": [[4.95, 7.45, 6.75], [2.35, 8.29, 7.86], [1.92, 5.18, 7.3], [1.13, 6.87, 7.93], [0.57, 11.62, 8.35], [4.01, 9.49, 8.32], [1.24, 3.62, 8.43], [0.05, 7.92, 9.34], [0.03, 5.24, 9.11], [1.3, 11.94, 9.91], [2.38, 6.38, 9.83], [2.16, 0.64, 9.63], [2.82, 3.59, 9.83], [2.79, 10.63, 10.03], [3.67, 5.34, 10.53], [4.88, 12.61, 11.05], [0.22, 10.1, 10.82], [1.18, 8.18, 11.22], [3.46, 1.56, 11.03], [4.53, 6.69, 11.64], [0.02, 3.95, 11.62], [3.81, 10.96, 11.95], [2.59, 5.03, 12.25], [2.64, 12.56, 12.18], [2.02, 2.17, 12.55], [2.59, 9.77, 12.74], [1.24, 3.97, 13.0], [0.02, 11.03, 13.35], [0.42, 8.29, 13.43], [3.86, 6.84, 13.78], [1.37, 0.35, 13.78], [0.42, 5.38, 14.13], [0.02, 2.64, 14.2], [1.24, 9.71, 14.55], [2.47, 3.84, 14.79], [2.07, 11.46, 14.97], [2.91, 0.97, 15.14], [2.51, 8.59, 15.32], [3.73, 2.72, 15.56], [4.96, 9.79, 15.91], [4.56, 7.05, 15.98], [1.12, 5.59, 16.33], [3.61, 12.08, 16.33], [4.56, 4.14, 16.68], [4.96, 1.4, 16.76], [3.73, 8.46, 17.1], [2.51, 2.6, 17.34], [2.91, 10.22, 17.53], [2.07, 12.71, 17.69], [2.47, 7.34, 17.87], [1.24, 1.48, 18.11], [0.02, 8.55, 18.46], [0.42, 5.8, 18.54], [3.86, 4.35, 18.89], [1.37, 10.84, 18.89], [0.42, 2.9, 19.24], [0.02, 0.15, 19.31], [1.24, 7.22, 19.66], [2.47, 1.36, 19.9], [2.07, 8.98, 20.08], [2.91, 11.46, 20.25], [2.51, 6.1, 20.43], [3.73, 0.24, 20.67], [4.96, 7.3, 21.01], [4.56, 4.56, 21.09], [1.12, 3.11, 21.44], [3.61, 9.6, 21.44], [4.56, 1.65, 21.79], [4.96, 11.89, 21.86], [3.81, 6.05, 22.22], [2.4, 0.18, 22.45], [2.98, 7.79, 22.68], [2.31, 10.34, 22.99], [2.45, 4.95, 22.99], [1.18, 11.98, 23.28], [0.04, 6.05, 23.6], [0.47, 3.27, 23.59], [3.77, 1.74, 23.95], [1.56, 8.52, 24.23], [-0.22, -0.11, 24.36], [0.16, 10.39, 24.26], [1.33, 4.66, 24.63], [2.22, 12.3, 25.1], [2.2, 6.4, 25.4], [2.9, 9.38, 25.62], [2.58, 3.59, 25.43], [3.71, 11.13, 25.39], [4.95, 4.79, 26.05], [4.85, 2.06, 25.86], [0.79, 0.75, 27.25], [3.8, 6.46, 26.72], [4.33, 11.57, 26.97], [3.76, 3.22, 27.18], [3.09, 4.88, 27.88], [2.6, 1.8, 27.49], [5.06, 2.59, 28.3], [4.67, 12.92, 47.04], [3.43, 0.66, 47.04], [3.4, 0.67, 43.73], [4.65, 12.93, 43.73], [4.66, 12.92, 40.37], [3.41, 0.66, 40.37], [3.41, 0.66, 37.13], [4.66, 12.92, 37.13], [4.66, 12.93, 33.87], [3.41, 0.67, 33.89], [3.43, 0.7, 30.64], [4.68, 12.95, 30.55], [0.94, 10.76, 47.04], [4.67, 11.48, 47.04], [4.65, 11.48, 43.73], [0.91, 10.76, 43.73], [0.92, 10.76, 40.37], [4.66, 11.48, 40.37], [4.66, 11.48, 37.13], [0.92, 10.76, 37.13], [0.92, 10.76, 33.8], [4.66, 11.49, 33.82], [4.68, 11.51, 30.46], [0.94, 10.79, 30.42], [2.18, 12.92, 47.04], [0.94, 0.66, 47.04], [0.91, 0.67, 43.73], [2.16, 12.93, 43.73], [2.17, 12.92, 40.37], [0.92, 0.66, 40.37], [0.92, 0.66, 37.13], [2.17, 12.92, 37.13], [2.17, 12.93, 33.87], [0.92, 0.67, 33.89], [0.95, 0.69, 30.69], [2.19, 12.95, 30.57], [3.43, 10.76, 47.04], [2.18, 11.48, 47.04], [2.16, 11.48, 43.73], [3.4, 10.76, 43.73], [3.41, 10.76, 40.37], [2.17, 11.48, 40.37], [2.17, 11.48, 37.13], [3.41, 10.76, 37.13], [3.41, 10.76, 33.8], [2.17, 11.49, 33.82], [2.19, 11.51, 30.47], [3.43, 10.79, 30.43], [4.67, 8.59, 47.04], [3.43, 9.31, 47.04], [3.4, 9.32, 43.73], [4.65, 8.6, 43.73], [4.66, 8.59, 40.37], [3.41, 9.31, 40.37], [3.41, 9.32, 37.13], [4.66, 8.59, 37.13], [4.66, 8.6, 33.8], [3.41, 9.32, 33.78], [3.44, 9.35, 30.42], [4.68, 8.62, 30.42], [0.94, 6.43, 47.04], [4.67, 7.15, 47.04], [4.65, 7.16, 43.73], [0.91, 6.44, 43.73], [0.92, 6.43, 40.37], [4.66, 7.15, 40.37], [4.66, 7.15, 37.13], [0.92, 6.43, 37.13], [0.92, 6.44, 33.85], [4.66, 7.16, 33.83], [4.68, 7.17, 30.51], [0.95, 6.45, 30.54], [2.18, 8.59, 47.04], [0.94, 9.31, 47.04], [0.91, 9.32, 43.73], [2.16, 8.6, 43.73], [2.17, 8.59, 40.37], [0.92, 9.31, 40.37], [0.92, 9.32, 37.13], [2.17, 8.59, 37.13], [2.17, 8.6, 33.8], [0.92, 9.32, 33.78], [0.94, 9.34, 30.41], [2.19, 8.62, 30.43], [3.43, 6.43, 47.04], [2.18, 7.15, 47.04], [2.16, 7.16, 43.73], [3.4, 6.44, 43.73], [3.41, 6.43, 40.37], [2.17, 7.15, 40.37], [2.17, 7.15, 37.13], [3.41, 6.43, 37.13], [3.41, 6.44, 33.85], [2.17, 7.16, 33.83], [2.19, 7.17, 30.51], [3.43, 6.45, 30.56], [4.67, 4.26, 47.04], [3.43, 4.99, 47.04], [3.4, 4.99, 43.73], [4.65, 4.27, 43.73], [4.66, 4.26, 40.37], [3.41, 4.99, 40.37], [3.41, 4.99, 37.13], [4.66, 4.27, 37.13], [4.66, 4.27, 33.92], [3.41, 5.0, 33.9], [3.43, 5.01, 30.67], [4.68, 4.29, 30.74], [0.94, 2.1, 47.04], [4.67, 2.82, 47.04], [4.65, 2.83, 43.73], [0.91, 2.11, 43.73], [0.92, 2.1, 40.37], [4.66, 2.82, 40.37], [4.66, 2.82, 37.13], [0.92, 2.1, 37.13], [0.92, 2.11, 33.92], [4.66, 2.83, 33.93], [4.68, 2.85, 30.78], [0.95, 2.12, 30.86], [2.18, 4.26, 47.04], [0.94, 4.99, 47.04], [0.91, 4.99, 43.73], [2.16, 4.27, 43.73], [2.17, 4.26, 40.37], [0.92, 4.99, 40.37], [0.92, 4.99, 37.13], [2.17, 4.27, 37.13], [2.17, 4.27, 33.92], [0.92, 5.0, 33.9], [0.94, 5.01, 30.67], [2.19, 4.29, 30.76], [3.43, 2.1, 47.04], [2.18, 2.82, 47.04], [2.16, 2.83, 43.73], [3.4, 2.11, 43.73], [3.41, 2.1, 40.37], [2.17, 2.82, 40.37], [2.17, 2.82, 37.13], [3.41, 2.1, 37.13], [3.41, 2.11, 33.92], [2.17, 2.83, 33.93], [2.19, 2.85, 30.81], [3.43, 2.13, 30.78]], "largest_force_eV_per_A": 0.07}, "notes_on_the_results": {"known_limit": "BiNbO₄'s gap here, which adds spin–orbit shifts from r²SCAN in VASP to HSE06's edges at a set of k-points, is probably wider than HSE06's own. ", "warnings": ["BiNbO₄'s bare levels, and so the dipole, are those of its partly filled plane, and may be far from a real surface's. So may the line-up, where the crystals hardly bond."]}, "run_times": ["structure search with the learned potential PET-MAD and D3 (240 atoms): 1,063 s on 16 vCPUs (AMD EPYC).", "r²SCAN+rVV10 potentials and edges of a bulk crystal in our DFT code, 2 runs (4 to 24 atoms): 3 to 6 s each on 16 vCPUs (AMD EPYC).", "HSE06 band edges of a bulk crystal in our DFT code (24 atoms): 8 s on 60 vCPUs (AMD EPYC).", "HSE06 band edges of a bulk crystal in our DFT code (4 atoms): 4 s on 16 vCPUs (AMD EPYC).", "r²SCAN+rVV10 relaxation of a slab in our DFT code, 5 runs (96 to 240 atoms): 92 to 1,813 s each on 16 vCPUs (Intel Xeon).", "r²SCAN+rVV10 single point of a slab in our DFT code, 5 runs (96 to 240 atoms): 45 to 314 s each on 16 vCPUs (AMD EPYC, Intel Xeon)."]}